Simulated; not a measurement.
{"material": "P6₃mc ZnS(10-10) [4H polytype] on C2/m AlNbO₄(001)", "family": "junctions of semiconductors and insulators", "design": {"substrate": "AlNbO4", "film": "ZnS P6_3mc", "fit": 1}, "method": "One abrupt interface between two stoichiometric slabs in vacuum, at 0 K, with the film strained to the substrate. Indices are on the axes of each space group's standard setting. Each crystal was relaxed beforehand in r²SCAN+rVV10 in VASP. The learned potential PET-MAD ranked its faces and endings, and with D3 chose the arrangement, and but for magnetic metals and some other magnets set the film's thinning and inner displacements and each slab's far face, which DFT holds as they are. r²SCAN+rVV10 in our DFT code (PAW, 480 eV, dipole correction) relaxed up to 6 Å on each side of the interface, and the same atoms of each slab alone, for up to three pairs of endings. The values are those of the pair with the highest work of separation less the cost of its two cuts, which is the potential's less what the bare slabs gain in DFT. Band edges are those of the unstrained bulk crystals in HSE06, plus any spin–orbit shift from r²SCAN in VASP, lined up by the atoms' potentials in each slab's middle, and followed to the interface along any field there.", "check_against_measurements": {"summary": "The valence offsets were compared with published measurements on 103 pairs, whatever face was measured, and the conduction offsets on 40, many of them derived from measured gaps. They were 0.91 and 0.93 eV off (root mean square). Half of the valence offsets were within 0.38 eV, but 19 missed by over 1 eV, and the worst by 3.9 eV. Sorted afterwards, those with a face that is said to be made neutral by a partly filled plane, or with a warning of a field, did no better than predicting no change, and those with a gap of over 6 eV were about 1.2 eV off. The work and the dipole are unchecked. About a fifth of the library was added after this comparison: most of its magnets, ordered alloys and semimetals, every crystal of over 24 atoms, and those with Pr, Nd or a noble gas.", "properties": {"valence offset": {"bar": "missed, with a mean error in a change of 0.92 eV, against a bar of 0.35 and 1.76 for predicting no change", "least_change_taken_as_resolved": "0.95 eV"}, "conduction offset": {"bar": "missed, with a mean error in a change of 0.70 eV, against a bar of 0.35 and 1.42 for predicting no change", "least_change_taken_as_resolved": "0.95 eV"}}}, "known_limit": "Our DFT code often warns that a k-mesh, which is shifted off Γ, lacks the crystal's symmetry. For 107 bulk crystals with that warning, the HSE06 gaps were within 0.1 eV of VASP's. Its effect on the slabs is untested.", "warnings": ["Nothing tests how far the two crystals would react in time, or whether this interface could be grown. Other faces, endings or oxygen contents can give very different values."], "substrate": {"formula": "AlNbO4", "space_group": "C2/m", "lattice_lengths_A": [12.107, 3.755, 6.469], "face": "(001)", "cells_in_the_ending": 1, "outer_planes_before_relaxing": "AlO₂, NbO at 0.5 Å, O at 2.1 Å, O at 2.4 Å", "on_the_relaxed_bare_face": "each element's outermost atom lies at a depth of 0.0 Å for O, 0.4 Å for Al and 0.6 Å for Nb", "hse06_gap_eV": 5.12, "r2scan_rvv10_gap_without_spin_orbit_coupling_eV": 4.04, "spin_orbit_coupling_included": true, "bare_ionisation_energy_eV": 8.36, "bare_electron_affinity_eV": 3.25}, "film": {"formula": "ZnS", "space_group": "P6_3mc", "lattice_lengths_A": [3.796, 3.796, 12.425], "face": "(10-10)", "cells_in_the_ending": 1, "outer_planes_before_relaxing": "ZnS, Zn₂S₂ at 1.1 Å, ZnS at 2.2 Å", "on_the_relaxed_bare_face": "each element's outermost atom lies at a depth of 0.0 Å for S and 0.7 Å for Zn", "note": "The lattice lengths are the unstrained crystal's, and the bare levels the strained film's.", "hse06_gap_eV": 3.44, "r2scan_rvv10_gap_without_spin_orbit_coupling_eV": 2.73, "spin_orbit_coupling_included": true, "bare_ionisation_energy_eV": 6.81, "bare_electron_affinity_eV": 3.37}, "fit": "1 cell of ZnS(10-10) on 2 of AlNbO₄(001), with [1-210] along [010], in 45.5 Å² and 120 atoms; the film is strained by −1.1% and −2.6% in the plane and +1.6% along its normal", "values": {"valence_offset_eV": 2.21, "conduction_offset_eV": 0.54, "work_of_separation_J_per_m2": 0.55, "shortest_distance_across_A": 2.05, "interface_dipole_eV": 0.66, "alignment": "staggered (type II), with the lower conduction edge in AlNbO₄ and the higher valence edge in ZnS"}, "standard_errors": {}, "definitions": {"valence_offset_eV": "The film's valence edge less the substrate's.", "conduction_offset_eV": "The film's conduction edge less the substrate's.", "work_of_separation_J_per_m2": "The energy to part the interface into two relaxed slabs, with the film still strained.", "shortest_distance_across_A": "The shortest distance between an atom of the substrate and one of the film.", "interface_dipole_eV": "How far joining raises the film's levels against the substrate's, from where a common vacuum level puts them."}, "search": ["the learned potential PET-MAD, with D3's dispersion, relaxed 32 placings, and has a work of separation of 0.54 J/m² for this one", "AlNbO₄ ends, before relaxing and in one cell of its face, in AlO₂, NbO at 0.5 Å, O at 2.1 Å, O at 2.4 Å", "ZnS ends, before relaxing and in one cell of its face, in ZnS, Zn₂S₂ at 1.1 Å, ZnS at 2.2 Å", "this ZnS is the 4H polytype, with four planes of anions to a repeat"], "other_endings": [], "bonding": "shortest distance across 2.05 Å (Zn–O, the film's atom first); contacts within 1.17 times their covalent radii and 0.7 Å of both atoms' shortest: Zn–O 2.2 per nm² at 2.05 Å, S–Nb 2.2 per nm² at 2.73 Å", "structure": {"cell_A": [[3.755, 0.0, 0.0], [0.0, 12.107, 0.0], [0.0, 0.0, 51.2]], "symbols": "O O Al O Nb O O Nb O Al O O O O Al O Nb O O Nb O Al O O O O Al O Nb O O Nb O Al O O O O Al O Nb O O Nb O Al O O O O Al O Nb O O Nb O Al O O O O Al O Nb O O Nb O Al O O Zn S Zn Zn S S Zn S Zn S Zn Zn S S Zn S Zn S Zn Zn S S Zn S Zn S Zn Zn S S Zn S Zn S Zn Zn S S Zn S Zn S Zn Zn S S Zn S", "substrate_atoms": 72, "positions_from_the_learned_potential_A": [[1.88, 2.04, 6.52], [0.0, 4.27, 6.65], [1.88, 3.84, 6.9], [1.88, 5.83, 6.77], [1.88, 0.3, 7.16], [1.88, 3.74, 8.69], [1.88, 0.44, 8.95], [1.87, 3.88, 10.47], [3.75, 4.41, 10.67], [1.88, 0.29, 10.8], [1.88, 6.0, 11.03], [1.88, 2.11, 11.06], [1.88, 4.05, 12.75], [1.88, 0.17, 12.78], [1.88, 5.88, 12.99], [0.0, 1.76, 13.16], [1.88, 2.28, 13.37], [1.88, 5.72, 14.82], [1.88, 2.42, 15.16], [1.88, 5.86, 16.61], [1.88, 0.33, 16.81], [1.88, 2.27, 16.98], [0.0, 1.92, 17.19], [1.88, 4.1, 17.22], [1.88, 6.04, 18.95], [1.88, 2.14, 18.94], [0.0, 1.8, 19.15], [0.0, 3.73, 19.28], [1.88, 4.25, 19.48], [3.75, 1.63, 21.0], [1.88, 4.28, 21.26], [3.75, 1.8, 22.78], [1.88, 2.29, 23.22], [1.88, 4.22, 23.04], [0.0, 3.83, 23.26], [0.0, 0.1, 23.51], [3.75, 8.1, 6.52], [1.88, 10.33, 6.65], [0.0, 9.89, 6.9], [0.0, 11.88, 6.77], [3.75, 6.36, 7.16], [3.75, 9.79, 8.69], [3.75, 6.49, 8.95], [3.75, 9.94, 10.47], [1.88, 10.46, 10.67], [3.75, 6.34, 10.8], [0.0, 12.05, 11.03], [3.75, 8.17, 11.06], [0.0, 10.1, 12.75], [0.0, 6.23, 12.78], [0.0, 11.93, 12.99], [1.88, 7.81, 13.16], [3.75, 8.34, 13.37], [0.0, 11.77, 14.82], [0.0, 8.48, 15.16], [0.0, 11.92, 16.61], [0.0, 6.39, 16.81], [3.75, 8.32, 16.98], [1.88, 7.97, 17.19], [0.0, 10.15, 17.22], [3.75, 12.08, 18.9], [0.0, 8.21, 18.97], [1.88, 7.86, 19.22], [1.88, 9.81, 19.31], [0.0, 10.32, 19.5], [1.88, 7.79, 21.09], [3.75, 10.54, 21.29], [1.87, 7.79, 22.91], [3.75, 8.49, 23.13], [3.75, 10.44, 23.05], [1.88, 10.13, 23.5], [1.88, 6.01, 23.28], [3.75, 3.65, 43.96], [3.75, 1.63, 44.68], [1.87, 0.85, 43.58], [1.87, 6.95, 42.76], [1.87, 10.7, 43.46], [1.87, 4.81, 43.38], [3.75, 10.37, 42.27], [3.75, 7.92, 42.11], [1.87, 3.97, 41.09], [1.87, 1.71, 41.24], [3.75, 1.07, 40.03], [3.75, 7.1, 39.92], [3.75, 10.88, 39.99], [3.75, 4.8, 40.02], [1.87, 10.16, 38.87], [1.87, 7.85, 38.86], [3.75, 4.1, 37.79], [3.75, 1.8, 37.81], [1.87, 1.08, 36.67], [1.87, 7.13, 36.66], [1.87, 10.89, 36.67], [1.87, 4.83, 36.66], [3.75, 10.16, 35.53], [3.75, 7.85, 35.52], [1.87, 4.1, 34.45], [1.87, 1.8, 34.47], [3.75, 1.08, 33.33], [3.75, 7.13, 33.32], [3.75, 10.89, 33.33], [3.75, 4.83, 33.32], [1.87, 10.16, 32.2], [1.87, 7.85, 32.18], [3.75, 4.1, 31.12], [3.75, 1.8, 31.13], [1.87, 1.04, 30.05], [1.87, 7.12, 29.98], [1.87, 10.85, 29.96], [1.87, 4.82, 30.01], [3.75, 10.06, 28.81], [3.75, 7.79, 28.84], [1.87, 4.28, 27.73], [1.87, 1.87, 27.86], [3.74, 0.91, 27.16], [3.75, 6.94, 26.61], [3.75, 10.88, 26.58], [3.74, 4.69, 26.55], [1.87, 10.05, 25.51], [1.87, 7.82, 25.66]], "relaxed_positions_A": [[1.88, 2.04, 6.52], [0.0, 4.27, 6.65], [1.88, 3.84, 6.9], [1.88, 5.83, 6.77], [1.88, 0.3, 7.16], [1.88, 3.74, 8.69], [1.88, 0.44, 8.95], [1.87, 3.88, 10.47], [3.75, 4.41, 10.67], [1.88, 0.29, 10.8], [1.88, 6.0, 11.03], [1.88, 2.11, 11.06], [1.88, 4.05, 12.75], [1.88, 0.17, 12.78], [1.88, 5.88, 12.99], [0.0, 1.76, 13.16], [1.88, 2.28, 13.37], [1.88, 5.72, 14.82], [1.88, 2.42, 15.16], [1.88, 5.86, 16.61], [1.88, 0.33, 16.81], [1.88, 2.27, 16.98], [0.0, 1.92, 17.19], [1.88, 4.1, 17.22], [1.88, 6.04, 18.94], [1.88, 2.13, 18.94], [-0.0, 1.8, 19.16], [0.0, 3.73, 19.28], [1.88, 4.25, 19.48], [3.75, 1.63, 21.0], [1.88, 4.28, 21.26], [3.75, 1.8, 22.78], [1.88, 2.28, 23.22], [1.88, 4.22, 23.05], [-0.0, 3.83, 23.25], [-0.0, 0.09, 23.51], [3.75, 8.1, 6.52], [1.88, 10.33, 6.65], [0.0, 9.89, 6.9], [0.0, 11.88, 6.77], [3.75, 6.36, 7.16], [3.75, 9.79, 8.69], [3.75, 6.49, 8.95], [3.75, 9.94, 10.47], [1.88, 10.46, 10.67], [3.75, 6.34, 10.8], [0.0, 12.05, 11.03], [3.75, 8.17, 11.06], [0.0, 10.1, 12.75], [0.0, 6.23, 12.78], [0.0, 11.93, 12.99], [1.88, 7.81, 13.16], [3.75, 8.34, 13.37], [0.0, 11.77, 14.82], [0.0, 8.48, 15.16], [0.0, 11.92, 16.61], [0.0, 6.39, 16.81], [3.75, 8.32, 16.98], [1.88, 7.97, 17.19], [0.0, 10.15, 17.22], [3.75, 12.08, 18.89], [0.0, 8.21, 18.97], [1.88, 7.86, 19.23], [1.88, 9.8, 19.32], [-0.0, 10.32, 19.5], [1.88, 7.8, 21.09], [3.75, 10.53, 21.29], [1.88, 7.79, 22.91], [3.75, 8.47, 23.13], [3.75, 10.43, 23.06], [1.88, 10.11, 23.49], [1.88, 6.01, 23.27], [3.75, 3.65, 43.95], [3.75, 1.62, 44.67], [1.87, 0.84, 43.57], [1.87, 6.94, 42.75], [1.87, 10.69, 43.45], [1.87, 4.8, 43.36], [3.75, 10.36, 42.25], [3.75, 7.91, 42.1], [1.87, 3.96, 41.07], [1.87, 1.7, 41.23], [3.75, 1.07, 40.01], [3.75, 7.09, 39.91], [3.75, 10.87, 39.98], [3.75, 4.8, 40.01], [1.87, 10.15, 38.86], [1.87, 7.85, 38.85], [3.75, 4.09, 37.78], [3.75, 1.79, 37.79], [1.87, 1.07, 36.66], [1.87, 7.13, 36.64], [1.87, 10.88, 36.66], [1.87, 4.82, 36.65], [3.75, 10.15, 35.52], [3.75, 7.85, 35.51], [1.87, 4.09, 34.44], [1.87, 1.79, 34.45], [3.75, 1.07, 33.32], [3.75, 7.13, 33.31], [3.75, 10.88, 33.32], [3.75, 4.82, 33.31], [1.87, 10.15, 32.18], [1.87, 7.85, 32.17], [3.75, 4.09, 31.1], [3.75, 1.79, 31.12], [1.87, 1.04, 30.03], [1.87, 7.11, 29.97], [1.87, 10.85, 29.94], [1.87, 4.81, 29.99], [3.75, 10.05, 28.82], [3.75, 7.78, 28.83], [1.87, 4.27, 27.72], [1.87, 1.86, 27.83], [3.75, 0.91, 27.11], [3.75, 6.92, 26.61], [3.75, 10.87, 26.57], [3.75, 4.66, 26.51], [1.87, 10.04, 25.53], [1.87, 7.8, 25.64]], "largest_force_eV_per_A": 0.058}, "run_times": ["structure search with the learned potential PET-MAD and D3 (120 atoms): 226 s on 16 vCPUs (Intel Xeon).", "r²SCAN+rVV10 potentials and edges of a bulk crystal in our DFT code, 2 runs (8 to 12 atoms): 6 to 7 s each on 16 vCPUs (AMD EPYC).", "HSE06 band edges of a bulk crystal in our DFT code, 2 runs (8 to 12 atoms): 10 to 20 s each on 16 vCPUs (AMD EPYC, Intel Xeon).", "r²SCAN+rVV10 relaxation of a slab in our DFT code, 3 runs (48 to 120 atoms): 52 to 260 s each on 16 vCPUs (AMD EPYC).", "r²SCAN+rVV10 single point of a slab in our DFT code, 3 runs (48 to 120 atoms): 23 to 103 s each on 16 vCPUs (AMD EPYC)."]}